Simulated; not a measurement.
{"series": "Local modes of Mg_Zr–N_O in monoclinic ZrO₂, by charge", "what_changes": "the charge", "about": "These values are gathered from the members' own records, and the series may have further members that aren't given here. A pair of members is compared in the methods that have both. The methods disagree on it if two put it in opposite orders, each by more than any stated margin, and it's otherwise too close to tell if one is within that margin. Signs are counted likewise. A percentage is null where the mean size is within the margin. Agreement between methods doesn't show that they're right.", "quantities": [{"quantity": "the harmonic wavenumber of the highest local vibrational mode of the defect's light atoms and their neighbours, in cm⁻¹", "methods_and_checks": ["Plane-wave PAW DFT in VASP, by finite displacements, in cells of 64 to 224 sites. Each method relaxes the defect itself, on one fixed lattice. A mode counts as local only outside the host's phonon bands, so a defect with none may still vibrate faster than one whose mode lies in a gap between them. Another method's value is for the mode that is highest in r²SCAN, though it may not be that method's own highest. It's r²SCAN's value times their ratio, which may be from a smaller cell or fewer k-points. A small v is a vacancy. For modes of heavier atoms, r²SCAN passed a check against 45 measured lines in semiconductors, with none in an oxide. It found no mode for one. Its harmonic values of the rest were 2.0% off on average and 9% at worst, and its changes between defects in one host were 8% off, with the right sign in 269 of the 270 that were over 3%. HSE06 was about 2% off, and PBEsol and RPBE 3 to 4% too low."], "members": [{"member": "0", "note": "In r²SCAN it lies 29% above the host's phonon bands. The light atom with the largest share is N (56%), which is nearest to O at 1.38 Å and Zr at 2.23 Å.", "r²SCAN": 1044.0, "HSE06": 1125.0, "PBEsol": 1067.0, "RPBE": 1033.0}, {"member": "+2", "note": "In r²SCAN it lies 46% above the host's phonon bands. The light atom with the largest share is N (52%), which is nearest to O at 1.32 Å and O at 1.37 Å.", "r²SCAN": 1179.0, "HSE06": 1262.0, "PBEsol": 1159.0, "RPBE": 1132.0}, {"member": "+3", "note": "In r²SCAN it lies 59% above the host's phonon bands. The light atom with the largest share is N (56%), which is nearest to O at 1.26 Å and O at 1.27 Å.", "r²SCAN": 1285.0, "HSE06": 1402.0, "PBEsol": 1258.0, "RPBE": 1229.0}], "agreement": {"margin": 10.0, "all methods": {"on_each_member's_sign": {"agree": 3, "disagree": 0}, "on_each_pair's_order": {"agree": 3, "disagree": 0}}, "HSE06 against r²SCAN": {"on_each_member's_sign": {"agree": 3, "disagree": 0}, "on_each_pair's_order": {"agree": 3, "disagree": 0}, "mean_difference": 93.7, "mean_absolute_difference_as_percent_of_the_mean_size": 8.0, "mean_absolute_difference_in_changes_between_members_as_percent_of_their_mean_size": 14.9}, "PBEsol against r²SCAN": {"on_each_member's_sign": {"agree": 3, "disagree": 0}, "on_each_pair's_order": {"agree": 3, "disagree": 0}, "mean_difference": -8.0, "mean_absolute_difference_as_percent_of_the_mean_size": 2.0, "mean_absolute_difference_in_changes_between_members_as_percent_of_their_mean_size": 20.7}, "RPBE against r²SCAN": {"on_each_member's_sign": {"agree": 3, "disagree": 0}, "on_each_pair's_order": {"agree": 3, "disagree": 0}, "mean_difference": -38.0, "mean_absolute_difference_as_percent_of_the_mean_size": 3.2, "mean_absolute_difference_in_changes_between_members_as_percent_of_their_mean_size": 18.7}}}]}